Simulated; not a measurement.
{"material": "Pa-3 PtAs₂(100) on Pm-3m Mg₃NF₃(100)", "family": "junctions of semiconductors and insulators", "design": {"substrate": "Mg3NF3", "film": "PtAs2", "fit": 1}, "method": "One abrupt interface between two stoichiometric slabs in vacuum, at 0 K, with the film strained to the substrate. Indices are on the axes of each space group's standard setting. Each crystal was relaxed beforehand in r²SCAN+rVV10 in VASP. The learned potential PET-MAD ranked its faces and endings, and with D3 chose the arrangement, and but for magnetic metals and some other magnets set the film's thinning and inner displacements and each slab's far face, which DFT holds as they are. r²SCAN+rVV10 in our DFT code (PAW, 480 eV, dipole correction) relaxed up to 6 Å on each side of the interface, and the same atoms of each slab alone, for up to three pairs of endings. The values are those of the pair with the highest work of separation less the cost of its two cuts, which is the potential's less what the bare slabs gain in DFT. Band edges are those of the unstrained bulk crystals in HSE06, plus any spin–orbit shift, lined up by the atoms' potentials in each slab's middle, and followed to the interface along any field there. The spin–orbit shifts of PtAs₂ are from r²SCAN in VASP.", "check_against_measurements": {"summary": "The valence offsets were compared with published measurements on 103 pairs, whatever face was measured, and the conduction offsets on 40, many of them derived from measured gaps. They were 0.91 and 0.93 eV off (root mean square). Half of the valence offsets were within 0.38 eV, but 19 missed by over 1 eV, and the worst by 3.9 eV. Sorted afterwards, those with a face that is said to be made neutral by a partly filled plane, or with a warning of a field, did no better than predicting no change, and those with a gap of over 6 eV were about 1.2 eV off. The work and the dipole are unchecked. About a fifth of the library was added after this comparison: most of its magnets, ordered alloys and semimetals, every crystal of over 24 atoms, and those with Pr, Nd or a noble gas.", "properties": {"valence offset": {"bar": "missed, with a mean error in a change of 0.92 eV, against a bar of 0.35 and 1.76 for predicting no change", "least_change_taken_as_resolved": "0.95 eV"}, "conduction offset": {"bar": "missed, with a mean error in a change of 0.70 eV, against a bar of 0.35 and 1.42 for predicting no change", "least_change_taken_as_resolved": "0.95 eV"}}}, "warnings": ["Nothing tests how far the two crystals would react in time, or whether this interface could be grown. Other faces, endings or oxygen contents can give very different values."], "caution": "Some of these results are doubtful; see the notes after them.", "substrate": {"formula": "Mg3NF3", "space_group": "Pm-3m", "lattice_lengths_A": [4.181, 4.181, 4.181], "face": "(100)", "cells_in_the_ending": 1, "outer_planes_before_relaxing": "Mg₂NF, MgF₂ at 2.1 Å", "on_the_relaxed_bare_face": "each element's outermost atom lies at a depth of 0.0 Å for F, 0.2 Å for Mg and 0.2 Å for N", "hse06_gap_eV": 5.48, "r2scan_rvv10_gap_without_spin_orbit_coupling_eV": 4.52, "spin_orbit_coupling_included": false, "bare_ionisation_energy_eV": 6.04, "bare_electron_affinity_eV": 0.56}, "film": {"formula": "PtAs2", "space_group": "Pa-3", "lattice_lengths_A": [5.996, 5.996, 5.996], "face": "(100)", "cells_in_the_ending": 1, "outer_planes_before_relaxing": "As₂, Pt₂ at 0.7 Å, As₂ at 1.4 Å, As₂ at 3.0 Å", "on_the_relaxed_bare_face": "each element's outermost atom lies at a depth of 0.0 Å for As and 0.9 Å for Pt", "note": "The lattice lengths are the unstrained crystal's, and the bare levels the strained film's.", "hse06_gap_eV": 0.64, "r2scan_rvv10_gap_without_spin_orbit_coupling_eV": 0.44, "spin_orbit_coupling_included": true, "bare_ionisation_energy_eV": 5.61, "bare_electron_affinity_eV": 4.97}, "fit": "1 cell of PtAs₂(100) on 2 of Mg₃NF₃(100), with [001] along [011], in 35.0 Å² and 118 atoms; the film is strained by −1.4% and −1.4% in the plane and +0.9% along its normal", "values": {"valence_offset_eV": 2.75, "conduction_offset_eV": -2.09, "work_of_separation_J_per_m2": 0.69, "shortest_distance_across_A": 2.0, "interface_dipole_eV": 2.33, "alignment": "straddling (type I), with the lower conduction edge in PtAs₂ and the higher valence edge in PtAs₂"}, "standard_errors": {}, "definitions": {"valence_offset_eV": "The film's valence edge less the substrate's.", "conduction_offset_eV": "The film's conduction edge less the substrate's.", "work_of_separation_J_per_m2": "The energy to part the interface into two relaxed slabs, with the film still strained.", "shortest_distance_across_A": "The shortest distance between an atom of the substrate and one of the film.", "interface_dipole_eV": "How far joining raises the film's levels against the substrate's, from where a common vacuum level puts them."}, "search": ["the learned potential PET-MAD, with D3's dispersion, relaxed 32 placings of 2 pairs of endings, and has a work of separation of 1.03 J/m² for this one", "Mg₃NF₃ ends, before relaxing and in one cell of its face, in Mg₂NF, MgF₂ at 2.1 Å", "PtAs₂ ends, before relaxing and in one cell of its face, in As₂, Pt₂ at 0.7 Å, As₂ at 1.4 Å, As₂ at 3.0 Å"], "other_endings": ["in the same DFT with Mg₃NF₃ ending in MgF₂, Mg₂NF at 2.1 Å, which ranks 0.23 J/m² behind: valence offset +0.28 eV, conduction offset −4.56 eV, dipole +0.57 eV and work of separation 0.47 J/m², with a bare ionisation energy of 5.33 eV for Mg₃NF₃ and As–Mg nearest across (its joined cell's furthest atom, of Pt, moved 0.19 Å; less sure, for a field in a slab and states deep in a bare slab's gap)"], "bonding": "shortest distance across 2.00 Å (As–N, the film's atom first); contacts within 1.17 times their covalent radii and 0.7 Å of both atoms' shortest: As–N 2.9 per nm² at 2.00 Å, As–Mg 5.7 per nm² at 2.82–2.83 Å, Pt–Mg 5.7 per nm² at 2.91–3.15 Å", "structure": {"cell_A": [[4.181, 4.181, 0.0], [-4.181, 4.181, 0.0], [0.0, 0.0, 57.6]], "symbols": "Mg F F Mg Mg N F Mg F F Mg Mg N F Mg F F Mg Mg N F Mg F F Mg Mg N F Mg F F Mg Mg N F Mg F F Mg Mg N F Mg F F Mg Mg N F Mg F F Mg Mg N F Mg F F Mg Mg N F Mg F F Mg Mg N F As As Pt Pt As As As As Pt Pt As As As As Pt Pt As As As As Pt Pt As As As As Pt Pt As As As As Pt Pt As As As As Pt Pt As As As As Pt Pt As As", "substrate_atoms": 70, "positions_from_the_learned_potential_A": [[2.09, 2.09, 7.01], [-2.1, 4.18, 6.94], [-0.0, 2.09, 6.94], [-0.0, 2.09, 9.04], [-2.1, 4.18, 9.04], [2.09, 2.09, 9.06], [4.18, 4.18, 9.07], [2.09, 2.09, 11.15], [-2.09, 4.18, 11.15], [-0.0, 2.09, 11.15], [0.0, 2.09, 13.25], [-2.09, 4.18, 13.25], [2.09, 2.09, 13.25], [0.0, 0.0, 13.25], [2.09, 2.09, 15.34], [-2.09, 4.18, 15.34], [0.0, 2.09, 15.34], [0.0, 2.09, 17.43], [-2.09, 4.18, 17.43], [2.09, 2.09, 17.43], [0.0, 0.0, 17.43], [2.09, 2.09, 19.52], [-2.09, 4.18, 19.52], [0.0, 2.09, 19.52], [0.01, 2.09, 21.63], [-2.09, 4.19, 21.61], [2.09, 2.1, 21.6], [-4.18, 4.18, 21.65], [-2.07, 6.28, 23.69], [-2.05, 4.25, 23.71], [0.08, 2.12, 23.75], [-0.08, 2.11, 25.95], [-2.08, 4.14, 25.75], [-2.08, 6.22, 26.04], [-4.15, 4.19, 25.57], [2.09, 6.27, 7.01], [2.08, 4.18, 6.94], [-0.0, 6.27, 6.94], [-0.0, 6.27, 9.04], [2.09, 4.18, 9.04], [2.09, 6.27, 9.06], [-0.0, 4.18, 9.07], [2.09, 6.27, 11.15], [2.09, 4.18, 11.15], [-0.0, 6.27, 11.15], [-0.0, 6.27, 13.25], [2.09, 4.18, 13.25], [-2.09, 2.09, 13.25], [0.0, 4.18, 13.25], [-2.09, 2.09, 15.34], [2.09, 4.18, 15.34], [-0.0, 6.27, 15.34], [-0.0, 6.27, 17.43], [2.09, 4.18, 17.43], [-2.09, 2.09, 17.43], [0.0, 4.18, 17.43], [-2.09, 2.09, 19.52], [2.09, 4.18, 19.52], [-0.0, 6.27, 19.52], [-0.0, 6.27, 21.63], [2.09, 4.18, 21.61], [-2.09, 2.09, 21.63], [0.0, 4.18, 21.62], [2.07, 6.27, 23.69], [2.07, 4.11, 23.76], [-0.06, 6.26, 23.73], [0.09, 6.34, 26.03], [2.1, 4.26, 25.82], [-2.1, 2.13, 25.69], [0.03, 4.22, 25.86], [1.03, 6.96, 50.66], [-0.01, 3.81, 50.66], [2.02, 4.88, 49.83], [-2.09, 4.8, 49.83], [-0.99, 6.94, 49.34], [-0.03, 1.8, 49.34], [-2.14, 3.86, 47.62], [1.08, 4.83, 47.62], [-0.04, 2.73, 46.94], [-0.05, 6.92, 46.94], [-2.13, 5.81, 46.23], [3.03, 4.83, 46.23], [0.93, 6.93, 44.63], [-0.04, 3.71, 44.63], [2.06, 4.83, 43.92], [-2.13, 4.83, 43.92], [-1.0, 6.92, 43.2], [-0.03, 1.78, 43.2], [-2.12, 3.87, 41.61], [1.09, 4.83, 41.61], [-0.03, 2.74, 40.89], [-0.03, 6.92, 40.89], [-2.13, 5.8, 40.18], [3.02, 4.84, 40.18], [0.93, 6.93, 38.58], [-0.04, 3.71, 38.58], [2.06, 4.83, 37.87], [-2.13, 4.83, 37.87], [-1.0, 6.92, 37.15], [-0.03, 1.78, 37.15], [-2.12, 3.87, 35.56], [1.09, 4.83, 35.56], [-0.03, 2.74, 34.84], [-0.03, 6.92, 34.84], [-2.13, 5.8, 34.13], [3.02, 4.84, 34.13], [0.93, 6.93, 32.53], [-0.04, 3.72, 32.54], [2.04, 4.84, 31.84], [-2.13, 4.83, 31.79], [-1.01, 6.93, 31.15], [-0.05, 1.77, 31.16], [-2.09, 3.87, 29.36], [1.1, 4.86, 29.49], [0.02, 2.75, 28.89], [0.01, 6.96, 28.89], [-2.07, 6.05, 28.04], [3.12, 4.86, 28.23]], "relaxed_positions_A": [[2.09, 2.09, 7.01], [-2.1, 4.18, 6.94], [-0.0, 2.09, 6.94], [-0.0, 2.09, 9.04], [-2.1, 4.18, 9.04], [2.09, 2.09, 9.06], [4.18, 4.18, 9.07], [2.09, 2.09, 11.15], [-2.09, 4.18, 11.15], [-0.0, 2.09, 11.15], [0.0, 2.09, 13.25], [-2.09, 4.18, 13.25], [2.09, 2.09, 13.25], [0.0, 0.0, 13.25], [2.09, 2.09, 15.34], [-2.09, 4.18, 15.34], [0.0, 2.09, 15.34], [0.0, 2.09, 17.43], [-2.09, 4.18, 17.43], [2.09, 2.09, 17.43], [0.0, 0.0, 17.43], [2.09, 2.09, 19.52], [-2.09, 4.18, 19.52], [0.0, 2.09, 19.52], [0.01, 2.08, 21.65], [-2.09, 4.18, 21.62], [2.09, 2.08, 21.61], [-4.18, 4.17, 21.63], [-2.06, 6.25, 23.7], [-2.06, 4.24, 23.74], [0.09, 2.1, 23.77], [-0.07, 2.07, 25.9], [-2.09, 4.09, 25.83], [-2.08, 6.21, 26.1], [-4.16, 4.15, 25.58], [2.09, 6.27, 7.01], [2.08, 4.18, 6.94], [-0.0, 6.27, 6.94], [-0.0, 6.27, 9.04], [2.09, 4.18, 9.04], [2.09, 6.27, 9.06], [-0.0, 4.18, 9.07], [2.09, 6.27, 11.15], [2.09, 4.18, 11.15], [-0.0, 6.27, 11.15], [0.0, 6.27, 13.25], [2.09, 4.18, 13.25], [-2.09, 2.09, 13.25], [0.0, 4.18, 13.25], [-2.09, 2.09, 15.34], [2.09, 4.18, 15.34], [0.0, 6.27, 15.34], [0.0, 6.27, 17.43], [2.09, 4.18, 17.43], [-2.09, 2.09, 17.43], [0.0, 4.18, 17.43], [-2.09, 2.09, 19.52], [2.09, 4.18, 19.52], [0.0, 6.27, 19.52], [-0.01, 6.26, 21.62], [2.09, 4.16, 21.62], [-2.09, 2.08, 21.63], [0.0, 4.17, 21.61], [2.03, 6.25, 23.7], [2.07, 4.08, 23.77], [-0.06, 6.23, 23.7], [0.1, 6.29, 26.11], [2.12, 4.24, 25.85], [-2.1, 2.09, 25.7], [0.02, 4.17, 25.87], [0.95, 7.09, 50.7], [-0.09, 3.95, 50.7], [1.94, 5.01, 49.87], [-2.17, 4.93, 49.87], [-1.06, 7.07, 49.37], [-0.1, 1.93, 49.37], [-2.21, 3.99, 47.65], [1.0, 4.96, 47.65], [-0.12, 2.87, 46.98], [-0.12, 7.05, 46.98], [-2.21, 5.95, 46.27], [2.95, 4.96, 46.27], [0.85, 7.06, 44.67], [-0.12, 3.84, 44.67], [1.98, 4.97, 43.96], [-2.2, 4.97, 43.95], [-1.07, 7.05, 43.24], [-0.11, 1.91, 43.24], [-2.2, 4.0, 41.64], [1.02, 4.96, 41.65], [-0.11, 2.88, 40.93], [-0.11, 7.06, 40.93], [-2.2, 5.93, 40.22], [2.94, 4.97, 40.21], [0.85, 7.06, 38.62], [-0.12, 3.84, 38.62], [1.98, 4.97, 37.91], [-2.2, 4.97, 37.9], [-1.07, 7.05, 37.19], [-0.11, 1.91, 37.19], [-2.2, 4.0, 35.59], [1.02, 4.96, 35.6], [-0.11, 2.88, 34.88], [-0.11, 7.06, 34.88], [-2.2, 5.93, 34.17], [2.94, 4.97, 34.16], [0.86, 7.09, 32.57], [-0.09, 3.87, 32.57], [1.99, 5.0, 31.89], [-2.18, 5.0, 31.84], [-1.07, 7.1, 31.17], [-0.1, 1.91, 31.19], [-2.05, 4.07, 29.41], [1.13, 5.06, 29.49], [0.06, 2.97, 28.92], [0.06, 7.15, 28.89], [-2.03, 6.22, 28.1], [3.22, 5.05, 28.31]], "largest_force_eV_per_A": 0.036}, "notes_on_the_results": {"warnings": ["Alone, the slab of PtAs₂ has states deep in its gap, as a face that isn't fully reconstructed does. Its bare levels, the dipole and the work may therefore be far from a real surface's, and so may the line-up where the crystals hardly bond.", "The joined cell has next to no gap in r²SCAN, so the offsets depend on how the states there are filled.", "The comparison with measurements had no search of the whole zone, and took every spin–orbit shift from r²SCAN, so it doesn't test how the edges of PtAs₂ are found here."]}, "run_times": ["structure search with the learned potential PET-MAD and D3 (118 atoms): 255 s on 16 vCPUs (AMD EPYC).", "r²SCAN+rVV10 potentials and edges of a bulk crystal in our DFT code, 2 runs (7 to 12 atoms): 6 to 17 s each on 16 vCPUs (AMD EPYC, Intel Xeon).", "HSE06 band edges of a bulk crystal in our DFT code, 2 runs (7 to 12 atoms): 4 to 10 s each on 16 vCPUs (AMD EPYC, Intel Xeon).", "r²SCAN+rVV10 relaxation of a slab in our DFT code, 5 runs (48 to 118 atoms): 68 to 2,063 s each on 16 vCPUs (AMD EPYC, Intel Xeon).", "r²SCAN+rVV10 single point of a slab in our DFT code, 5 runs (48 to 118 atoms): 21 to 192 s each on 16 vCPUs (AMD EPYC, Intel Xeon).", "HSE06 band edges of Mg₃NF₃, at listed points and over the zone, in our DFT code (7 atoms): 12 s on 16 vCPUs (Intel Xeon).", "HSE06 band edges of PtAs₂, at listed points and over the zone, in our DFT code (12 atoms): 17 s on 16 vCPUs (AMD EPYC)."]}